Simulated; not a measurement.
{"series": "On fluorinated wurtzite ZnO(10-10), with 11.9 F per nm², one Zn atom takes one PMe₃ after another", "what_changes": "their number", "about": "These values are gathered from the members' own records, and the series may have further members that aren't given here. A pair of members is compared in the methods that have both. The methods disagree on it if two put it in opposite orders, each by more than any stated margin, and it's otherwise too close to tell if one is within that margin. Signs are counted likewise. A percentage is null where the mean size is within the margin. Agreement between methods doesn't show that they're right.", "quantities": [{"quantity": "the energy to take up the last ligand, in eV", "methods_and_checks": ["A model of a step in thermal atomic layer etching. Materials and reagents are varied systematically, so this pair needn't be a known or workable etch. Each value is the energy of its equation's right side less the left, so a large positive one is a very unfavourable step. What isn't in square brackets is a gas. Each gas is the one written molecule, though some would condense or form dimers, as those of Al and Ga do strongly. Plane-wave PAW DFT, with no zero-point terms. Learned potentials proposed the structures, r²SCAN+rVV10 converged them, and any other method is a single point on those. RPBE has no dispersion term, so can put a state that dispersion binds, as it does a large adsorbed molecule, far too high. This sort of step hasn't been checked against measurements on surfaces. With two or more ligands on the atom, one search alone can miss a far lower form. "], "members": [{"member": "1", "note": "[surface] + PMe₃ → [Zn with 1 PMe₃]. With 1 PMe₃, 1 of the surface's own O has changed site. That state's energy includes this, on which the methods can differ much. With 1 PMe₃, the Zn atom has moved 4.6 Å from its site, and is already partly removed. PMe₃ is trimethylphosphine. The whole face can rebuild to a lower form.", "r²SCAN+rVV10": -2.14, "HSE06-D3(BJ)": -1.86, "rev-vdW-DF2": -1.69, "RPBE": -0.58, "ωB97M-V": -1.99}, {"member": "2", "note": "[Zn with 1 PMe₃] + PMe₃ → [Zn with 2 PMe₃]. With 1 PMe₃, 1 of the surface's own O has changed site. That state's energy includes this, on which the methods can differ much. With 1 PMe₃, the Zn atom has moved 4.6 Å from its site, and is already partly removed. With 2 PMe₃, 1 of the surface's own O has changed site. That state's energy includes this, on which the methods can differ much. With 2 PMe₃, the Zn atom has moved 4.2 Å from its site, and is already partly removed. PMe₃ is trimethylphosphine. By a learned potential, the surface with 2 PMe₃ on its Zn atom is metastable by about 0.5 eV. The whole face can rebuild to a lower form.", "r²SCAN+rVV10": -1.27, "HSE06-D3(BJ)": -1.29, "rev-vdW-DF2": -1.11, "ωB97M-V": -1.18}]}, {"quantity": "the energy for the atom to leave with its ligands, in eV", "methods_and_checks": ["A model of a step in thermal atomic layer etching. Materials and reagents are varied systematically, so this pair needn't be a known or workable etch. Each value is the energy of its equation's right side less the left, so a large positive one is a very unfavourable step. What isn't in square brackets is a gas. Each gas is the one written molecule, though some would condense or form dimers, as those of Al and Ga do strongly. Plane-wave PAW DFT, with no zero-point terms. Learned potentials proposed the structures, r²SCAN+rVV10 converged them, and any other method is a single point on those. RPBE has no dispersion term, so can put a state that dispersion binds, as it does a large adsorbed molecule, far too high. This sort of step hasn't been checked against measurements on surfaces. With two or more ligands on the atom, one search alone can miss a far lower form. "], "members": [{"member": "1", "note": "[Zn with 1 PMe₃] → [vacancy] + ZnF₂(PMe₃). With 1 PMe₃, 1 of the surface's own O has changed site. That state's energy includes this, on which the methods can differ much. With 1 PMe₃, the Zn atom has moved 4.6 Å from its site, and is already partly removed. Around the vacancy, 1 of the surface's own O has changed site. That state's energy includes this, on which the methods can differ much. The whole face can rebuild to a lower form.", "r²SCAN+rVV10": 3.77, "HSE06-D3(BJ)": 3.39, "rev-vdW-DF2": 2.97, "RPBE": 1.27, "ωB97M-V": 3.68}, {"member": "2", "note": "[Zn with 2 PMe₃] → [vacancy] + ZnF₂(PMe₃)₂. With 2 PMe₃, 1 of the surface's own O has changed site. That state's energy includes this, on which the methods can differ much. With 2 PMe₃, the Zn atom has moved 4.2 Å from its site, and is already partly removed. Around the vacancy, 1 of the surface's own O has changed site. That state's energy includes this, on which the methods can differ much. By a learned potential, the surface with 2 PMe₃ on its Zn atom is metastable by about 0.5 eV. The whole face can rebuild to a lower form.", "r²SCAN+rVV10": 4.04, "HSE06-D3(BJ)": 3.79, "rev-vdW-DF2": 3.27, "ωB97M-V": 4.01}]}, {"quantity": "the energy of the whole removal from this site, in eV", "methods_and_checks": ["A model of a step in thermal atomic layer etching. Materials and reagents are varied systematically, so this pair needn't be a known or workable etch. Each value is the energy of its equation's right side less the left, so a large positive one is a very unfavourable step. What isn't in square brackets is a gas. Each gas is the one written molecule, though some would condense or form dimers, as those of Al and Ga do strongly. Plane-wave PAW DFT, with no zero-point terms. Learned potentials proposed the structures, r²SCAN+rVV10 converged them, and any other method is a single point on those. RPBE has no dispersion term, so can put a state that dispersion binds, as it does a large adsorbed molecule, far too high. This sort of step hasn't been checked against measurements on surfaces. With two or more ligands on the atom, one search alone can miss a far lower form. "], "members": [{"member": "1", "note": "[surface] + PMe₃ → [vacancy] + ZnF₂(PMe₃). Around the vacancy, 1 of the surface's own O has changed site. That state's energy includes this, on which the methods can differ much. The whole face can rebuild to a lower form.", "r²SCAN+rVV10": 1.63, "HSE06-D3(BJ)": 1.53, "rev-vdW-DF2": 1.28, "RPBE": 0.69, "ωB97M-V": 1.69}, {"member": "2", "note": "[surface] + 2 PMe₃ → [vacancy] + ZnF₂(PMe₃)₂. Around the vacancy, 1 of the surface's own O has changed site. That state's energy includes this, on which the methods can differ much. The whole face can rebuild to a lower form.", "r²SCAN+rVV10": 0.64, "HSE06-D3(BJ)": 0.64, "rev-vdW-DF2": 0.47, "RPBE": 0.21, "ωB97M-V": 0.84}], "agreement": {"margin": 0.03, "all methods but RPBE": {"on_each_member's_sign": {"agree": 2, "disagree": 0}, "on_each_pair's_order": {"agree": 1, "disagree": 0}}, "all methods": {"on_each_member's_sign": {"agree": 2, "disagree": 0}, "on_each_pair's_order": {"agree": 1, "disagree": 0}}, "HSE06-D3(BJ) against r²SCAN+rVV10": {"on_each_member's_sign": {"agree": 2, "disagree": 0}, "on_each_pair's_order": {"agree": 1, "disagree": 0}, "mean_difference": -0.05, "mean_absolute_difference_as_percent_of_the_mean_size": 4.4, "mean_absolute_difference_in_changes_between_members_as_percent_of_their_mean_size": 10.1}, "rev-vdW-DF2 against r²SCAN+rVV10": {"on_each_member's_sign": {"agree": 2, "disagree": 0}, "on_each_pair's_order": {"agree": 1, "disagree": 0}, "mean_difference": -0.26, "mean_absolute_difference_as_percent_of_the_mean_size": 22.9, "mean_absolute_difference_in_changes_between_members_as_percent_of_their_mean_size": 18.2}, "ωB97M-V against r²SCAN+rVV10": {"on_each_member's_sign": {"agree": 2, "disagree": 0}, "on_each_pair's_order": {"agree": 1, "disagree": 0}, "mean_difference": 0.13, "mean_absolute_difference_as_percent_of_the_mean_size": 11.5, "mean_absolute_difference_in_changes_between_members_as_percent_of_their_mean_size": 14.1}, "RPBE against r²SCAN+rVV10": {"on_each_member's_sign": {"agree": 2, "disagree": 0}, "on_each_pair's_order": {"agree": 1, "disagree": 0}, "mean_difference": -0.685, "mean_absolute_difference_as_percent_of_the_mean_size": 60.4, "mean_absolute_difference_in_changes_between_members_as_percent_of_their_mean_size": 51.5}}}]}